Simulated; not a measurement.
{"series": "Core-level shifts of the host's atoms around an interstitial guest next to an interstitial N in silicon", "what_changes": "the guest and the charge, and with them at times the shape or the kind of site", "about": "These values are gathered from the members' own records, and the series may have further members that aren't given here. A pair of members is compared in the methods that have both. The methods disagree on it if two put it in opposite orders, each by more than any stated margin, and it's otherwise too close to tell if one is within that margin. Signs are counted likewise. A percentage is null where the mean size is within the margin. Agreement between methods doesn't show that they're right.", "quantities": [{"quantity": "the Si 2p shift of the defect's own Si, or else of the one whose bonds it changes most, or if our count of bonds finds none, of the one within 5.5 Å that has the largest initial-state shift, against its own site in the perfect crystal (or, if it's on none, the mean of the sites), in eV", "methods_and_checks": ["Each is a ΔSCF shift in VASP, with a whole core hole, on r²SCAN's structure in a cell of 216 sites, and is positive for a higher binding energy. A small v is a vacancy. This method missed its lab check: r²SCAN's shifts of hosts' atoms were a mean 56% off those measured for the same bonds at surfaces, at interfaces and in films, mostly too large at charged defects and too small at neutral ones, and its shifts of guests were 89% off. That of Si–H in silicon had the wrong sign, and no metal's line was checked. In our tests on a few gas molecules, the frozen core of this PAW file for Si made Si 2p shifts about 10% larger than all-electron ΔSCF's in PySCF with bonds to F or Cl, and about 20% with bonds to O. With one k-point, atoms that should be alike beside a deep defect in silicon can differ in their places and shifts, and the most shifted of them is the one given. "], "members": [{"member": "C_i–N_i(-1)", "note": "The Si is on or near a site of its own, 1.7 Å from the nearest part of the defect, and has 1 N at 1.74 Å, 1 C at 1.80 Å and 3 Si at 2.31 to 2.45 Å.", "r²SCAN": -0.14, "HSE06": -0.22, "PBEsol": -0.16}, {"member": "N_i–N_i(0)", "note": "The Si is on or near a site of its own, 1.7 Å from the nearest part of the defect, and has 2 N at 1.73 to 1.76 Å and 3 Si at 2.31 to 2.48 Å.", "HSE06": 0.88}]}]}